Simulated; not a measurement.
{"material": "Pm-3m ScF₃(110) on I4/mmm Na₂HgO₂(110)", "family": "junctions of semiconductors and insulators", "design": {"substrate": "Na2HgO2", "film": "ScF3", "fit": 1}, "method": "One abrupt interface between two stoichiometric slabs in vacuum, at 0 K, with the film strained to the substrate. Indices are on the axes of each space group's standard setting. Each crystal was relaxed beforehand in r²SCAN+rVV10 in VASP. The learned potential PET-MAD ranked its faces and endings, and with D3 chose the arrangement, and but for magnetic metals and some other magnets set the film's thinning and inner displacements and each slab's far face, which DFT holds as they are. r²SCAN+rVV10 in our DFT code (PAW, 480 eV, dipole correction) relaxed up to 6 Å on each side of the interface, and the same atoms of each slab alone, for up to three pairs of endings. The values are those of the pair with the highest work of separation less the cost of its two cuts, which is the potential's less what the bare slabs gain in DFT. Band edges are those of the unstrained bulk crystals in HSE06, plus any spin–orbit shift from r²SCAN in VASP, lined up by the atoms' potentials in each slab's middle, and followed to the interface along any field there.", "check_against_measurements": {"summary": "The valence offsets were compared with published measurements on 103 pairs, whatever face was measured, and the conduction offsets on 40, many of them derived from measured gaps. They were 0.91 and 0.93 eV off (root mean square). Half of the valence offsets were within 0.38 eV, but 19 missed by over 1 eV, and the worst by 3.9 eV. Sorted afterwards, those with a face that is said to be made neutral by a partly filled plane, or with a warning of a field, did no better than predicting no change, and those with a gap of over 6 eV were about 1.2 eV off. The work and the dipole are unchecked. About a fifth of the library was added after this comparison: most of its magnets, ordered alloys and semimetals, every crystal of over 24 atoms, and those with Pr, Nd or a noble gas.", "properties": {"valence offset": {"bar": "missed, with a mean error in a change of 0.92 eV, against a bar of 0.35 and 1.76 for predicting no change", "least_change_taken_as_resolved": "0.95 eV"}, "conduction offset": {"bar": "missed, with a mean error in a change of 0.70 eV, against a bar of 0.35 and 1.42 for predicting no change", "least_change_taken_as_resolved": "0.95 eV"}}}, "known_limit": "Our DFT code often warns that a k-mesh, which is shifted off Γ, lacks the crystal's symmetry. For 107 bulk crystals with that warning, the HSE06 gaps were within 0.1 eV of VASP's. Its effect on the slabs is untested.", "warnings": ["Nothing tests how far the two crystals would react in time, or whether this interface could be grown. Other faces, endings or oxygen contents can give very different values."], "caution": "Some of these results are doubtful; see the notes after them.", "substrate": {"formula": "Na2HgO2", "space_group": "I4/mmm", "lattice_lengths_A": [3.349, 3.349, 13.312], "face": "(110)", "cells_in_the_ending": 1, "outer_planes_before_relaxing": "Na₂HgO₂, Na₂HgO₂ at 2.4 Å", "on_the_relaxed_bare_face": "each element's outermost atom lies at a depth of 0.0 Å for Hg, 0.0 Å for O and 0.1 Å for Na", "hse06_gap_eV": 2.79, "r2scan_rvv10_gap_without_spin_orbit_coupling_eV": 1.97, "spin_orbit_coupling_included": true, "bare_ionisation_energy_eV": 5.68, "bare_electron_affinity_eV": 2.89}, "film": {"formula": "ScF3", "space_group": "Pm-3m", "lattice_lengths_A": [4.032, 4.032, 4.032], "face": "(110)", "cells_in_the_ending": 1, "outer_planes_before_relaxing": "F, ScF at 1.4 Å, F₂ at 2.9 Å (the cut goes through a plane of F₂, and leaves it partly filled, with F)", "on_the_relaxed_bare_face": "each element's outermost atom lies at a depth of 0.0 Å for F and 1.8 Å for Sc", "note": "The lattice lengths are the unstrained crystal's, and the bare levels the strained film's.", "hse06_gap_eV": 8.79, "r2scan_rvv10_gap_without_spin_orbit_coupling_eV": 6.98, "spin_orbit_coupling_included": false, "bare_ionisation_energy_eV": 12.97, "bare_electron_affinity_eV": 4.18}, "fit": "4 cells of ScF₃(110) on 3 of Na₂HgO₂(110), with [1-11] along [1-1-1], in 94.6 Å² and 232 atoms; the film is strained by +1.7% and +1.1% in the plane and −1.2% along its normal", "values": {"valence_offset_eV": -3.43, "conduction_offset_eV": 2.58, "work_of_separation_J_per_m2": 0.99, "shortest_distance_across_A": 2.03, "interface_dipole_eV": 3.87, "alignment": "straddling (type I), with the lower conduction edge in Na₂HgO₂ and the higher valence edge in Na₂HgO₂"}, "standard_errors": {}, "definitions": {"valence_offset_eV": "The film's valence edge less the substrate's.", "conduction_offset_eV": "The film's conduction edge less the substrate's.", "work_of_separation_J_per_m2": "The energy to part the interface into two relaxed slabs, with the film still strained.", "shortest_distance_across_A": "The shortest distance between an atom of the substrate and one of the film.", "interface_dipole_eV": "How far joining raises the film's levels against the substrate's, from where a common vacuum level puts them."}, "search": ["the learned potential PET-MAD, with D3's dispersion, relaxed 32 placings, and has a work of separation of 0.96 J/m² for this one", "Na₂HgO₂ ends, before relaxing and in one cell of its face, in Na₂HgO₂, Na₂HgO₂ at 2.4 Å", "ScF₃ ends, before relaxing and in one cell of its face, in F, ScF at 1.4 Å, F₂ at 2.9 Å (the cut goes through a plane of F₂, and leaves it partly filled, with F)"], "other_endings": [], "bonding": "shortest distance across 2.03 Å (Sc–O, the film's atom first); contacts within 1.17 times their covalent radii and 0.7 Å of both atoms' shortest: Sc–O 4.2 per nm² at 2.03–2.05 Å, F–Na 8.5 per nm² at 2.25–2.53 Å", "structure": {"cell_A": [[2.368, 6.656, 0.0], [-11.841, 6.656, 0.0], [0.0, 0.0, 51.2]], "symbols": "Na Na Hg O O Na Na Hg O O Na Na Hg O O Na Na Hg O O Na Na Hg O O Na Na Hg O O Na Na Hg O O Na Na Hg O O Na Na Hg O O Na Na Hg O O Na Na Hg O O Na Na Hg O O Na Na Hg O O Na Na Hg O O Na Na Hg O O Na Na Hg O O Na Na Hg O O Na Na Hg O O Na Na Hg O O Na Na Hg O O Na Na Hg O O Na Na Hg O O Na Na Hg O O Na Na Hg O O F Sc F F F Sc F F F Sc F F F Sc F F F Sc F F F Sc F F F Sc F F F Sc F F F Sc F F F Sc F F F Sc F F F Sc F F F Sc F F F Sc F F F Sc F F F Sc F F F Sc F F F Sc F F F Sc F F F Sc F F F Sc F F F Sc F F F Sc F F F Sc F F F Sc F F F Sc F F F Sc F F F Sc F F", "substrate_atoms": 120, "positions_from_the_learned_potential_A": [[-7.1, 4.26, 6.63], [-7.1, 9.05, 6.62], [-4.73, 6.65, 6.51], [-4.74, 8.63, 6.57], [-7.1, 11.34, 6.57], [-7.1, 10.96, 8.98], [-4.74, 9.01, 8.98], [-7.1, 6.66, 8.97], [-7.11, 8.64, 8.98], [-7.1, 4.67, 8.98], [-7.1, 4.29, 11.35], [-7.1, 9.02, 11.35], [-4.74, 6.66, 11.35], [-4.74, 8.65, 11.35], [-7.1, 11.32, 11.35], [-7.1, 10.95, 13.72], [-4.74, 9.02, 13.72], [-7.1, 6.66, 13.72], [-7.1, 8.65, 13.72], [-7.1, 4.66, 13.72], [-7.1, 4.29, 16.09], [-7.1, 9.02, 16.09], [-4.74, 6.66, 16.09], [-4.74, 8.65, 16.09], [-7.1, 11.32, 16.09], [-7.1, 10.95, 18.46], [-4.74, 9.02, 18.46], [-7.1, 6.66, 18.46], [-7.1, 8.65, 18.46], [-7.1, 4.66, 18.46], [-7.08, 4.34, 20.76], [-7.19, 9.02, 20.75], [-4.76, 6.64, 20.83], [-4.9, 8.64, 20.81], [-7.21, 11.3, 21.0], [-6.68, 11.11, 23.33], [-4.5, 9.16, 23.01], [-6.56, 6.63, 23.71], [-6.19, 8.48, 24.4], [-6.93, 4.86, 22.93], [-9.47, 10.91, 6.63], [0.0, 2.4, 6.62], [-9.47, 6.65, 6.51], [-9.47, 8.63, 6.57], [0.0, 4.68, 6.57], [0.0, 4.31, 8.98], [-9.47, 9.01, 8.98], [-11.84, 6.66, 8.97], [-0.0, 1.98, 8.98], [-9.47, 11.33, 8.98], [-9.47, 10.95, 11.35], [-0.0, 2.37, 11.35], [-9.47, 6.66, 11.35], [-9.47, 8.65, 11.35], [-0.0, 4.66, 11.35], [-0.0, 4.29, 13.72], [-9.47, 9.02, 13.72], [0.0, 0.0, 13.72], [0.0, 2.0, 13.72], [-9.47, 11.32, 13.72], [-9.47, 10.95, 16.09], [-0.0, 2.37, 16.09], [-9.47, 6.66, 16.09], [-9.47, 8.65, 16.09], [-0.0, 4.66, 16.09], [-0.0, 4.29, 18.46], [-9.47, 9.02, 18.46], [0.0, 0.0, 18.46], [0.0, 2.0, 18.46], [-9.47, 11.32, 18.46], [-9.53, 10.9, 20.95], [0.02, 2.33, 20.9], [-9.52, 6.64, 20.99], [-9.48, 8.61, 20.87], [-0.07, 4.66, 21.43], [-0.65, 4.2, 23.8], [-8.71, 9.12, 25.08], [2.1, 6.3, 24.21], [-1.15, 1.43, 24.41], [-8.5, 11.42, 24.56], [-2.37, 4.26, 6.63], [-2.37, 9.05, 6.62], [0.01, 6.65, 6.51], [-2.37, 1.97, 6.57], [-4.73, 4.68, 6.57], [-4.74, 4.31, 8.98], [-2.37, 2.35, 8.98], [-2.37, 6.66, 8.97], [-2.37, 8.64, 8.98], [-2.37, 4.67, 8.98], [-2.37, 4.29, 11.35], [-2.37, 9.02, 11.35], [-0.0, 6.66, 11.35], [-2.37, 2.0, 11.35], [-4.74, 4.66, 11.35], [-4.74, 4.29, 13.72], [-2.37, 2.37, 13.72], [-2.37, 6.66, 13.72], [-2.37, 8.65, 13.72], [-2.37, 4.66, 13.72], [-2.37, 4.29, 16.09], [-2.37, 9.02, 16.09], [-0.0, 6.66, 16.09], [-2.37, 2.0, 16.09], [-4.74, 4.66, 16.09], [-4.74, 4.29, 18.46], [-2.37, 2.37, 18.46], [-2.37, 6.66, 18.46], [-2.37, 8.65, 18.46], [-2.37, 4.66, 18.46], [-2.33, 4.2, 20.84], [-2.24, 8.98, 20.69], [0.02, 6.65, 21.16], [-2.22, 1.92, 20.72], [-4.61, 4.65, 20.81], [-4.83, 4.06, 23.19], [-3.35, 1.94, 24.78], [-2.78, 6.62, 23.26], [-2.3, 8.46, 22.79], [-3.05, 4.83, 24.17], [-2.69, 5.48, 44.69], [-2.68, 5.48, 42.87], [-3.86, 7.15, 42.72], [-1.59, 1.25, 41.64], [-1.39, 6.38, 41.64], [-0.3, 7.14, 40.15], [-1.49, 8.8, 40.11], [-1.49, 6.31, 38.76], [-1.49, 1.32, 38.76], [-2.67, 5.48, 37.35], [-3.86, 7.14, 37.35], [-1.49, 1.32, 35.94], [-1.49, 6.31, 35.94], [-0.31, 7.14, 34.53], [-1.49, 8.81, 34.53], [-1.49, 6.31, 33.13], [-1.49, 1.32, 33.13], [-2.67, 5.48, 31.72], [-3.86, 7.14, 31.72], [-1.49, 1.32, 30.31], [-1.49, 6.31, 30.31], [-0.33, 7.13, 28.91], [-1.51, 8.8, 28.9], [-1.66, 6.21, 27.7], [-1.74, 1.3, 27.35], [-2.65, 5.44, 26.08], [-3.94, 7.05, 25.99], [-1.04, 6.3, 25.16], [-5.06, 8.81, 44.69], [-5.05, 8.81, 42.87], [-6.23, 10.48, 42.72], [-3.96, 4.58, 41.64], [-3.76, 9.71, 41.64], [-5.04, 3.81, 40.15], [-6.23, 5.48, 40.11], [-3.86, 9.64, 38.76], [-3.86, 4.65, 38.76], [-5.04, 8.81, 37.35], [-6.23, 10.47, 37.35], [-3.86, 4.65, 35.94], [-3.86, 9.64, 35.94], [-5.04, 3.81, 34.53], [-6.23, 5.48, 34.53], [-3.86, 9.64, 33.13], [-3.86, 4.65, 33.13], [-5.04, 8.81, 31.72], [-6.23, 10.47, 31.72], [-3.86, 4.65, 30.31], [-3.86, 9.64, 30.31], [-5.06, 3.8, 28.89], [-6.15, 5.53, 28.88], [-4.01, 9.6, 27.65], [-3.97, 4.47, 27.29], [-5.05, 8.85, 26.03], [-6.11, 10.66, 25.89], [-3.52, 9.56, 25.01], [-7.43, 12.14, 44.69], [-7.41, 12.14, 42.87], [-10.97, 7.15, 42.72], [-6.33, 7.91, 41.64], [-8.5, 6.38, 41.64], [-7.41, 7.14, 40.15], [-8.59, 8.8, 40.11], [-8.59, 6.31, 38.76], [-6.23, 7.97, 38.76], [-7.41, 12.13, 37.35], [-10.96, 7.14, 37.35], [-6.23, 7.97, 35.94], [-8.59, 6.31, 35.94], [-7.41, 7.14, 34.53], [-8.59, 8.81, 34.53], [-8.59, 6.31, 33.13], [-6.23, 7.97, 33.13], [-7.41, 12.13, 31.72], [-10.96, 7.14, 31.72], [-6.23, 7.97, 30.31], [-8.59, 6.31, 30.31], [-7.39, 7.14, 28.91], [-8.63, 8.77, 28.91], [-8.54, 6.23, 27.56], [-6.38, 8.02, 27.37], [-9.8, 5.52, 26.14], [-11.04, 7.11, 26.58], [-8.99, 6.82, 24.83], [-0.32, 2.15, 44.69], [-0.31, 2.16, 42.87], [-1.49, 3.82, 42.72], [-8.69, 11.24, 41.64], [0.97, 3.06, 41.64], [-9.78, 10.47, 40.15], [0.88, 5.48, 40.11], [0.88, 2.98, 38.76], [-8.59, 11.3, 38.76], [-0.31, 2.15, 37.35], [-1.49, 3.81, 37.35], [-8.59, 11.3, 35.94], [0.88, 2.98, 35.94], [-9.78, 10.47, 34.53], [0.88, 5.48, 34.53], [0.88, 2.98, 33.13], [-8.59, 11.3, 33.13], [-0.31, 2.15, 31.72], [-1.49, 3.81, 31.72], [-8.59, 11.3, 30.31], [0.88, 2.98, 30.31], [-9.79, 10.46, 28.92], [0.94, 5.52, 28.87], [0.79, 3.03, 27.6], [-8.56, 11.06, 27.42], [-0.3, 2.1, 26.11], [-1.57, 3.68, 26.04], [0.97, 3.05, 24.9]], "relaxed_positions_A": [[-7.1, 4.26, 6.63], [-7.1, 9.05, 6.62], [-4.73, 6.65, 6.51], [-4.74, 8.63, 6.57], [-7.1, 11.34, 6.57], [-7.1, 10.96, 8.98], [-4.74, 9.01, 8.98], [-7.1, 6.66, 8.97], [-7.11, 8.64, 8.98], [-7.1, 4.67, 8.98], [-7.1, 4.29, 11.35], [-7.1, 9.02, 11.35], [-4.74, 6.66, 11.35], [-4.74, 8.65, 11.35], [-7.1, 11.32, 11.35], [-7.1, 10.95, 13.72], [-4.74, 9.02, 13.72], [-7.1, 6.66, 13.72], [-7.1, 8.65, 13.72], [-7.1, 4.66, 13.72], [-7.1, 4.29, 16.09], [-7.1, 9.02, 16.09], [-4.74, 6.66, 16.09], [-4.74, 8.65, 16.09], [-7.1, 11.32, 16.09], [-7.1, 10.95, 18.46], [-4.74, 9.02, 18.46], [-7.1, 6.66, 18.46], [-7.1, 8.65, 18.46], [-7.1, 4.66, 18.46], [-7.08, 4.34, 20.75], [-7.19, 8.99, 20.76], [-4.76, 6.63, 20.83], [-4.91, 8.63, 20.82], [-7.22, 11.28, 21.0], [-6.69, 11.1, 23.33], [-4.5, 9.15, 23.01], [-6.56, 6.65, 23.7], [-6.19, 8.49, 24.4], [-6.94, 4.9, 22.9], [-9.47, 10.91, 6.63], [0.0, 2.4, 6.62], [-9.47, 6.65, 6.51], [-9.47, 8.63, 6.57], [0.0, 4.68, 6.57], [0.0, 4.31, 8.98], [-9.47, 9.01, 8.98], [-11.84, 6.66, 8.97], [-0.0, 1.98, 8.98], [-9.47, 11.33, 8.98], [-9.47, 10.95, 11.35], [0.0, 2.37, 11.35], [-9.47, 6.66, 11.35], [-9.47, 8.65, 11.35], [0.0, 4.66, 11.35], [0.0, 4.29, 13.72], [-9.47, 9.02, 13.72], [0.0, 0.0, 13.72], [0.0, 2.0, 13.72], [-9.47, 11.32, 13.72], [-9.47, 10.95, 16.09], [0.0, 2.37, 16.09], [-9.47, 6.66, 16.09], [-9.47, 8.65, 16.09], [0.0, 4.66, 16.09], [0.0, 4.29, 18.46], [-9.47, 9.02, 18.46], [0.0, 0.0, 18.46], [0.0, 2.0, 18.46], [-9.47, 11.32, 18.46], [-9.54, 10.88, 20.98], [0.02, 2.33, 20.9], [-9.52, 6.61, 20.98], [-9.48, 8.59, 20.86], [-0.07, 4.66, 21.44], [-0.64, 4.2, 23.81], [-8.69, 9.12, 25.13], [2.1, 6.32, 24.23], [-1.15, 1.43, 24.4], [-8.5, 11.44, 24.55], [-2.37, 4.26, 6.63], [-2.37, 9.05, 6.62], [0.01, 6.65, 6.51], [-2.37, 1.97, 6.57], [-4.73, 4.68, 6.57], [-4.74, 4.31, 8.98], [-2.37, 2.35, 8.98], [-2.37, 6.66, 8.97], [-2.37, 8.64, 8.98], [-2.37, 4.67, 8.98], [-2.37, 4.29, 11.35], [-2.37, 9.02, 11.35], [0.0, 6.66, 11.35], [-2.37, 2.0, 11.35], [-4.74, 4.66, 11.35], [-4.74, 4.29, 13.72], [-2.37, 2.37, 13.72], [-2.37, 6.66, 13.72], [-2.37, 8.65, 13.72], [-2.37, 4.66, 13.72], [-2.37, 4.29, 16.09], [-2.37, 9.02, 16.09], [0.0, 6.66, 16.09], [-2.37, 2.0, 16.09], [-4.74, 4.66, 16.09], [-4.74, 4.29, 18.46], [-2.37, 2.37, 18.46], [-2.37, 6.66, 18.46], [-2.37, 8.65, 18.46], [-2.37, 4.66, 18.46], [-2.34, 4.2, 20.85], [-2.24, 8.98, 20.69], [0.02, 6.65, 21.16], [-2.22, 1.91, 20.71], [-4.61, 4.65, 20.81], [-4.84, 4.05, 23.2], [-3.36, 1.93, 24.79], [-2.78, 6.6, 23.27], [-2.31, 8.42, 22.77], [-3.05, 4.82, 24.17], [-2.69, 5.48, 44.68], [-2.68, 5.49, 42.86], [-3.86, 7.15, 42.71], [-1.59, 1.25, 41.63], [-1.39, 6.39, 41.64], [-0.3, 7.14, 40.14], [-1.49, 8.81, 40.11], [-1.49, 6.31, 38.75], [-1.49, 1.32, 38.75], [-2.67, 5.48, 37.34], [-3.86, 7.14, 37.34], [-1.49, 1.32, 35.93], [-1.49, 6.31, 35.93], [-0.3, 7.14, 34.53], [-1.49, 8.81, 34.53], [-1.49, 6.31, 33.12], [-1.49, 1.32, 33.12], [-2.67, 5.48, 31.71], [-3.86, 7.14, 31.71], [-1.49, 1.32, 30.3], [-1.49, 6.31, 30.3], [-0.33, 7.13, 28.9], [-1.5, 8.81, 28.9], [-1.66, 6.21, 27.69], [-1.74, 1.29, 27.34], [-2.65, 5.43, 26.08], [-3.94, 7.05, 25.98], [-1.05, 6.3, 25.16], [-5.06, 8.81, 44.68], [-5.04, 8.81, 42.86], [-6.23, 10.48, 42.71], [-3.96, 4.58, 41.63], [-3.76, 9.72, 41.64], [-5.04, 3.81, 40.14], [-6.22, 5.48, 40.11], [-3.86, 9.64, 38.75], [-3.86, 4.65, 38.75], [-5.04, 8.81, 37.34], [-6.22, 10.47, 37.34], [-3.86, 4.65, 35.93], [-3.86, 9.64, 35.93], [-5.04, 3.82, 34.53], [-6.22, 5.48, 34.53], [-3.86, 9.64, 33.12], [-3.86, 4.65, 33.12], [-5.04, 8.81, 31.71], [-6.22, 10.47, 31.71], [-3.86, 4.65, 30.3], [-3.86, 9.64, 30.3], [-5.06, 3.81, 28.89], [-6.15, 5.53, 28.88], [-4.01, 9.6, 27.65], [-3.97, 4.47, 27.29], [-5.04, 8.85, 26.04], [-6.12, 10.65, 25.89], [-3.52, 9.57, 25.0], [-7.43, 12.14, 44.68], [-7.41, 12.14, 42.86], [-10.96, 7.15, 42.71], [-6.32, 7.91, 41.63], [-8.5, 6.39, 41.64], [-7.41, 7.14, 40.14], [-8.59, 8.81, 40.11], [-8.59, 6.31, 38.75], [-6.22, 7.98, 38.75], [-7.41, 12.14, 37.34], [-10.96, 7.14, 37.34], [-6.22, 7.98, 35.93], [-8.59, 6.31, 35.93], [-7.41, 7.14, 34.53], [-8.59, 8.81, 34.53], [-8.59, 6.31, 33.12], [-6.22, 7.98, 33.12], [-7.41, 12.14, 31.71], [-10.96, 7.14, 31.71], [-6.22, 7.98, 30.3], [-8.59, 6.31, 30.3], [-7.39, 7.15, 28.9], [-8.63, 8.77, 28.9], [-8.54, 6.23, 27.56], [-6.38, 8.02, 27.37], [-9.79, 5.53, 26.13], [-11.02, 7.12, 26.58], [-8.95, 6.83, 24.84], [-0.32, 2.16, 44.68], [-0.31, 2.16, 42.86], [-1.49, 3.82, 42.71], [-8.69, 11.24, 41.63], [0.98, 3.06, 41.64], [-9.77, 10.47, 40.14], [0.88, 5.48, 40.11], [0.88, 2.98, 38.75], [-8.59, 11.3, 38.75], [-0.3, 2.15, 37.34], [-1.49, 3.82, 37.34], [-8.59, 11.3, 35.93], [0.88, 2.98, 35.93], [-9.78, 10.47, 34.53], [0.88, 5.48, 34.53], [0.88, 2.98, 33.12], [-8.59, 11.3, 33.12], [-0.3, 2.15, 31.71], [-1.49, 3.82, 31.71], [-8.59, 11.3, 30.3], [0.88, 2.98, 30.3], [-9.78, 10.47, 28.91], [0.94, 5.53, 28.86], [0.79, 3.02, 27.6], [-8.57, 11.06, 27.4], [-0.3, 2.11, 26.12], [-1.58, 3.68, 26.06], [0.98, 3.04, 24.91]], "largest_force_eV_per_A": 0.056}, "notes_on_the_results": {"warnings": ["ScF₃'s bare levels, and so the dipole, are those of its partly filled plane, and may be far from a real surface's. So may the line-up, where the crystals hardly bond.", "The joined cell has rearranged, moving an atom of Na in Na₂HgO₂ by 2.1 Å, and another search could end elsewhere.", "The crystals have begun to react or mix, and the values include that. These atoms have lost at least half of their shortest bonds to their own crystal, and are bonded to the other: 1 Na of Na₂HgO₂ (from O to F).", "Alone, the slab of ScF₃ has rearranged, moving an atom of F by 1.5 Å. Its bare levels are that slab's, and the work is measured against it."]}, "run_times": ["structure search with the learned potential PET-MAD and D3 (232 atoms): 518 s on 16 vCPUs (AMD EPYC).", "r²SCAN+rVV10 potentials and edges of a bulk crystal in our DFT code, 2 runs (4 to 5 atoms): 4 to 6 s each on 16 vCPUs (AMD EPYC).", "HSE06 band edges of a bulk crystal in our DFT code, 2 runs (4 to 5 atoms): 5 to 7 s each on 16 vCPUs (AMD EPYC).", "r²SCAN+rVV10 relaxation of a slab in our DFT code, 3 runs (112 to 232 atoms): 52 to 558 s each on 16 vCPUs (AMD EPYC, Intel Xeon).", "r²SCAN+rVV10 single point of a slab in our DFT code, 3 runs (112 to 232 atoms): 56 to 323 s each on 16 vCPUs (AMD EPYC, Intel Xeon)."]}